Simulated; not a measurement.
{"formula": "Ra4PoI5", "space_group": "Immm", "property": "plasma frequency and Fermi velocity", "method": {"name": "r²SCAN+rVV10", "program": "The DFT code and BoltzTraP2 26.3.1", "known_error": "In our tests on 28 metals, its plasma frequencies missed the measured ones by 13% in the median and were mostly too high, most of all in the magnets Fe and FeSn, at 1.7 and 2.6 times the measured."}, "notes": ["BoltzTraP2 interpolated the bands from 814 irreducible k-points. The sums over the Fermi surface are at 300 K, without spin–orbit coupling. The plasma frequency is Drude's, unscreened. All electrons are taken to have one mean free path λ, which isn't calculated. Correlations that make electrons heavier are left out.", "The remaining notes are on the crystal's structure and ground state.", "Nearly all the compounds of Po and Ra from which the hull is built are copies of like elements' compounds, so a missing competing phase is likelier than usual."], "structure": {"cell": {"a": 5.404, "b": 9.319, "c": 20.389}, "sites": [["Ra", "4g", 0, 0.2492, 0], ["Ra", "4i", 0, 0, 0.3169], ["Po", "2c", 0.5, 0.5, 0], ["I", "2b", 0, 0.5, 0.5], ["I", "8l", 0, 0.2401, 0.1727]], "relaxed_in": "r²SCAN+rVV10", "starting_structure": "a guess, made by putting other elements into another crystal's structure, with its cell estimated from like compounds, by learned potentials and a fit to DFT's volumes"}, "values": {"plasma_frequency_eV": 1.73, "rms_fermi_velocity_1e5_m_per_s": 4.1, "resistivity_times_mean_free_path_1e-16_ohm_m2": 74.8, "lowest_plasma_frequency_eV": 0.71, "highest_plasma_frequency_eV": 2.12, "resistivity_times_mean_free_path_along_best_axis_1e-16_ohm_m2": 52.3, "resistivity_times_mean_free_path_along_worst_axis_1e-16_ohm_m2": 337}, "ground_state": {"method": "r²SCAN+rVV10", "program": "dft", "energy_above_hull_meV_per_atom": 89, "magnetic_order": "none"}, "notes_on_the_results": {"notes": ["The plasma frequency is 2.12 eV along a, 2.00 along b and 0.71 along c, with a root mean square of 1.73. On their own k-mesh, these sums have 0.35 states per eV and atom at the Fermi level.", "The resistivity times λ is 52.3 × 10⁻¹⁶ Ω m² along a, 55.5 along b and 337 along c, with a harmonic mean of 74.8.", "The remaining notes are on the crystal's structure and ground state.", "The crystal's relaxation began in space group C2/m with 10 atoms in the primitive cell, and ended within 0.03 Å of the higher symmetry of space group Immm."]}, "run_times": {"this_property": ["r²SCAN+rVV10 single point with band energies, 7 runs (10 atoms, 96 k-points): from 50 s (bands at 40 k-points) to 5.4 min (bands at 814 k-points) on 16 vCPUs (Intel Xeon), summing to 16 min.", "BoltzTraP2, band interpolation and Boltzmann transport, 4 runs (10 atoms, 3 bands): from 3 s (112 irreducible k-points) to 9 s (814 irreducible k-points) on 4 vCPUs (Intel Xeon), summing to 21 s.", "Together these used 4.4 vCPU-hours."]}}